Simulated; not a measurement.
{"material": "Immm CsO(010) on P6₃/mmc BaAgP(11-20)", "family": "junctions of semiconductors and insulators", "design": {"substrate": "BaAgP", "film": "CsO", "fit": 1}, "method": "One abrupt interface between two stoichiometric slabs in vacuum, at 0 K, with the film strained to the substrate. Indices are on the axes of each space group's standard setting. Each crystal was relaxed beforehand in r²SCAN+rVV10 in VASP. The learned potential PET-MAD ranked its faces and endings, and with D3 chose the arrangement, and but for magnetic metals and some other magnets set the film's thinning and inner displacements and each slab's far face, which DFT holds as they are. r²SCAN+rVV10 in our DFT code (PAW, 480 eV, dipole correction) relaxed up to 6 Å on each side of the interface, and the same atoms of each slab alone, for up to three pairs of endings. The values are those of the pair with the highest work of separation less the cost of its two cuts, which is the potential's less what the bare slabs gain in DFT. Band edges are those of the unstrained bulk crystals in HSE06, plus any spin–orbit shift from r²SCAN in VASP, lined up by the atoms' potentials in each slab's middle, and followed to the interface along any field there.", "check_against_measurements": {"summary": "The valence offsets were compared with published measurements on 103 pairs, whatever face was measured, and the conduction offsets on 40, many of them derived from measured gaps. They were 0.91 and 0.93 eV off (root mean square). Half of the valence offsets were within 0.38 eV, but 19 missed by over 1 eV, and the worst by 3.9 eV. Sorted afterwards, those with a face that is said to be made neutral by a partly filled plane, or with a warning of a field, did no better than predicting no change, and those with a gap of over 6 eV were about 1.2 eV off. The work and the dipole are unchecked. About a fifth of the library was added after this comparison: most of its magnets, ordered alloys and semimetals, every crystal of over 24 atoms, and those with Pr, Nd or a noble gas.", "properties": {"valence offset": {"bar": "missed, with a mean error in a change of 0.92 eV, against a bar of 0.35 and 1.76 for predicting no change", "least_change_taken_as_resolved": "0.95 eV"}, "conduction offset": {"bar": "missed, with a mean error in a change of 0.70 eV, against a bar of 0.35 and 1.42 for predicting no change", "least_change_taken_as_resolved": "0.95 eV"}}}, "known_limit": "Our DFT code often warns that a k-mesh, which is shifted off Γ, lacks the crystal's symmetry. For 107 bulk crystals with that warning, the HSE06 gaps were within 0.1 eV of VASP's. Its effect on the slabs is untested.", "warnings": ["Nothing tests how far the two crystals would react in time, or whether this interface could be grown. Other faces, endings or oxygen contents can give very different values."], "substrate": {"formula": "BaAgP", "space_group": "P6_3/mmc", "lattice_lengths_A": [4.484, 4.484, 8.865], "face": "(11-20)", "cells_in_the_ending": 1, "outer_planes_before_relaxing": "Ba₂Ag₂P₂, Ba₂Ag₂P₂ at 2.2 Å", "on_the_relaxed_bare_face": "each element's outermost atom lies at a depth of 0.0 Å for Ba, 0.1 Å for P and 0.3 Å for Ag", "hse06_gap_eV": 0.73, "r2scan_rvv10_gap_without_spin_orbit_coupling_eV": 0.39, "spin_orbit_coupling_included": true, "bare_ionisation_energy_eV": 3.43, "bare_electron_affinity_eV": 2.69}, "film": {"formula": "CsO", "space_group": "Immm", "lattice_lengths_A": [4.281, 6.384, 7.485], "face": "(010)", "cells_in_the_ending": 1, "outer_planes_before_relaxing": "O, Cs₂ at 0.8 Å, O at 1.5 Å", "on_the_relaxed_bare_face": "each element's outermost atom lies at a depth of 0.0 Å for O and 0.6 Å for Cs", "note": "The lattice lengths are the unstrained crystal's, and the bare levels the strained film's.", "hse06_gap_eV": 3.23, "r2scan_rvv10_gap_without_spin_orbit_coupling_eV": 2.08, "spin_orbit_coupling_included": true, "bare_ionisation_energy_eV": 3.19, "bare_electron_affinity_eV": -0.03}, "fit": "2 cells of CsO(010) on 1 of BaAgP(11-20), with [001] along [1-100], in 68.8 Å² and 108 atoms; the film is strained by +3.8% and +3.5% in the plane and −2.7% along its normal", "values": {"valence_offset_eV": -1.33, "conduction_offset_eV": 1.16, "work_of_separation_J_per_m2": 0.86, "shortest_distance_across_A": 2.46, "interface_dipole_eV": -1.57, "alignment": "straddling (type I), with the lower conduction edge in BaAgP and the higher valence edge in BaAgP"}, "standard_errors": {}, "definitions": {"valence_offset_eV": "The film's valence edge less the substrate's.", "conduction_offset_eV": "The film's conduction edge less the substrate's.", "work_of_separation_J_per_m2": "The energy to part the interface into two relaxed slabs, with the film still strained.", "shortest_distance_across_A": "The shortest distance between an atom of the substrate and one of the film.", "interface_dipole_eV": "How far joining raises the film's levels against the substrate's, from where a common vacuum level puts them."}, "search": ["the learned potential PET-MAD, with D3's dispersion, relaxed 32 placings, and has a work of separation of 0.85 J/m² for this one", "BaAgP ends, before relaxing and in one cell of its face, in Ba₂Ag₂P₂, Ba₂Ag₂P₂ at 2.2 Å", "CsO ends, before relaxing and in one cell of its face, in O, Cs₂ at 0.8 Å, O at 1.5 Å"], "other_endings": [], "bonding": "shortest distance across 2.46 Å (O–Ba, the film's atom first); contacts within 1.17 times their covalent radii and 0.7 Å of both atoms' shortest: O–Ba 2.9 per nm² at 2.46 Å, Cs–P 2.9 per nm² at 3.41 Å, Cs–Ag 2.9 per nm² at 3.66 Å", "structure": {"cell_A": [[7.766, 0.0, 0.0], [0.0, 8.865, 0.0], [0.0, 0.0, 53.76]], "symbols": "Ba Ba Ag Ag P P Ba Ba Ag Ag P P Ba Ba Ag Ag P P Ba Ba Ag Ag P P Ba Ba Ag Ag P P Ba Ba Ag Ag P P Ba Ba Ag Ag P P Ba Ba Ag Ag P P Ba Ba Ag Ag P P Ba Ba Ag Ag P P O Cs Cs O O Cs Cs O O Cs Cs O O Cs Cs O O Cs Cs O O Cs Cs O O Cs Cs O O Cs Cs O O Cs Cs O O Cs Cs O O Cs Cs O O Cs Cs O", "substrate_atoms": 60, "positions_from_the_learned_potential_A": [[3.89, 0.0, 7.06], [3.88, 4.43, 7.06], [0.92, 2.21, 7.36], [6.84, 6.64, 7.36], [1.51, 6.65, 7.1], [6.26, 2.22, 7.1], [7.77, 8.86, 9.37], [7.76, 4.43, 9.38], [5.21, 2.22, 9.38], [2.56, 6.65, 9.38], [5.15, 6.65, 9.26], [2.62, 2.22, 9.26], [3.88, 0.0, 11.59], [3.88, 4.43, 11.59], [1.29, 2.22, 11.59], [6.47, 6.65, 11.59], [1.29, 6.65, 11.59], [6.47, 2.22, 11.59], [7.77, 0.0, 13.83], [7.77, 4.43, 13.83], [5.18, 2.22, 13.83], [2.59, 6.65, 13.83], [5.18, 6.65, 13.83], [2.59, 2.22, 13.83], [3.88, 0.0, 16.07], [3.88, 4.43, 16.07], [1.29, 2.22, 16.07], [6.47, 6.65, 16.07], [1.29, 6.65, 16.07], [6.47, 2.22, 16.07], [7.77, 0.0, 18.31], [7.77, 4.43, 18.31], [5.18, 2.22, 18.31], [2.59, 6.65, 18.31], [5.18, 6.65, 18.31], [2.59, 2.22, 18.31], [3.88, 0.0, 20.55], [3.88, 4.43, 20.55], [1.29, 2.22, 20.55], [6.47, 6.65, 20.55], [1.29, 6.65, 20.55], [6.47, 2.22, 20.55], [0.0, 0.0, 22.81], [7.76, 4.43, 22.81], [5.19, 2.22, 22.8], [2.58, 6.65, 22.8], [5.18, 6.65, 22.76], [2.59, 2.22, 22.76], [3.88, 0.0, 24.99], [3.89, 4.44, 24.99], [1.33, 2.22, 25.01], [6.44, 6.65, 25.01], [1.24, 6.66, 25.07], [6.53, 2.23, 25.07], [7.76, 0.01, 27.39], [0.0, 4.43, 27.39], [4.91, 2.22, 26.99], [2.86, 6.65, 26.99], [5.28, 6.66, 27.24], [2.49, 2.23, 27.24], [3.92, 6.68, 46.7], [5.7, 0.03, 46.17], [2.13, 0.03, 46.19], [3.91, 6.68, 45.19], [0.02, 0.03, 43.78], [1.86, 6.68, 43.0], [5.95, 6.68, 43.0], [0.03, 0.03, 42.27], [3.91, 6.68, 40.68], [5.76, 0.05, 39.92], [2.06, 0.01, 39.92], [3.91, 6.68, 39.16], [0.03, 0.03, 37.57], [1.88, 6.7, 36.81], [5.94, 6.66, 36.82], [0.03, 0.03, 36.06], [3.9, 6.67, 34.43], [5.8, 8.86, 33.7], [2.11, 0.05, 33.7], [3.88, 6.67, 32.92], [0.01, 0.01, 31.34], [1.9, 6.67, 30.51], [5.89, 6.65, 30.57], [0.01, 0.01, 29.87], [3.92, 2.25, 46.7], [5.7, 4.46, 46.17], [2.13, 4.46, 46.19], [3.91, 2.25, 45.19], [0.02, 4.46, 43.78], [1.86, 2.25, 43.0], [5.95, 2.25, 43.0], [0.03, 4.47, 42.27], [3.91, 2.25, 40.68], [5.76, 4.48, 39.92], [2.06, 4.44, 39.92], [3.91, 2.25, 39.16], [0.03, 4.46, 37.57], [1.88, 2.27, 36.81], [5.94, 2.22, 36.82], [0.03, 4.47, 36.06], [3.98, 2.24, 34.42], [5.79, 4.47, 33.71], [2.11, 4.44, 33.69], [3.99, 2.24, 32.92], [0.02, 4.45, 31.34], [1.87, 2.22, 30.58], [5.87, 2.23, 30.52], [0.01, 4.45, 29.87]], "relaxed_positions_A": [[3.89, 0.0, 7.06], [3.88, 4.43, 7.06], [0.92, 2.21, 7.36], [6.84, 6.64, 7.36], [1.51, 6.65, 7.1], [6.26, 2.22, 7.1], [7.77, 8.86, 9.37], [7.76, 4.43, 9.38], [5.21, 2.22, 9.38], [2.56, 6.65, 9.38], [5.15, 6.65, 9.26], [2.62, 2.22, 9.26], [3.88, 0.0, 11.59], [3.88, 4.43, 11.59], [1.29, 2.22, 11.59], [6.47, 6.65, 11.59], [1.29, 6.65, 11.59], [6.47, 2.22, 11.59], [7.77, 0.0, 13.83], [7.77, 4.43, 13.83], [5.18, 2.22, 13.83], [2.59, 6.65, 13.83], [5.18, 6.65, 13.83], [2.59, 2.22, 13.83], [3.88, 0.0, 16.07], [3.88, 4.43, 16.07], [1.29, 2.22, 16.07], [6.47, 6.65, 16.07], [1.29, 6.65, 16.07], [6.47, 2.22, 16.07], [7.77, 0.0, 18.31], [7.77, 4.43, 18.31], [5.18, 2.22, 18.31], [2.59, 6.65, 18.31], [5.18, 6.65, 18.31], [2.59, 2.22, 18.31], [3.88, 0.0, 20.55], [3.88, 4.43, 20.55], [1.29, 2.22, 20.55], [6.47, 6.65, 20.55], [1.29, 6.65, 20.55], [6.47, 2.22, 20.55], [0.0, 0.0, 22.81], [7.77, 4.43, 22.81], [5.19, 2.22, 22.8], [2.58, 6.65, 22.8], [5.18, 6.65, 22.76], [2.59, 2.22, 22.76], [3.88, 0.0, 24.99], [3.89, 4.43, 24.99], [1.32, 2.22, 25.0], [6.45, 6.65, 25.0], [1.23, 6.65, 25.09], [6.54, 2.22, 25.09], [7.77, 0.01, 27.4], [0.0, 4.44, 27.4], [4.91, 2.22, 26.98], [2.86, 6.65, 26.98], [5.28, 6.66, 27.22], [2.49, 2.22, 27.22], [3.92, 6.67, 46.66], [5.7, 0.02, 46.14], [2.13, 0.02, 46.16], [3.91, 6.68, 45.16], [0.02, 0.03, 43.75], [1.86, 6.67, 42.97], [5.95, 6.67, 42.96], [0.03, 0.03, 42.23], [3.91, 6.68, 40.64], [5.76, 0.04, 39.88], [2.06, 0.0, 39.88], [3.91, 6.68, 39.13], [0.03, 0.03, 37.53], [1.88, 6.69, 36.78], [5.94, 6.65, 36.78], [0.03, 0.03, 36.02], [3.89, 6.67, 34.43], [5.8, 8.86, 33.68], [2.09, 0.04, 33.67], [3.87, 6.67, 32.93], [0.01, 0.01, 31.34], [1.9, 6.67, 30.51], [5.9, 6.66, 30.58], [0.01, 0.01, 29.86], [3.92, 2.24, 46.66], [5.7, 4.45, 46.14], [2.13, 4.45, 46.16], [3.91, 2.24, 45.16], [0.02, 4.46, 43.75], [1.86, 2.24, 42.97], [5.95, 2.24, 42.96], [0.03, 4.46, 42.23], [3.91, 2.24, 40.64], [5.76, 4.48, 39.88], [2.06, 4.43, 39.88], [3.91, 2.24, 39.13], [0.03, 4.46, 37.53], [1.88, 2.26, 36.78], [5.94, 2.22, 36.78], [0.03, 4.46, 36.02], [3.97, 2.24, 34.42], [5.8, 4.47, 33.68], [2.09, 4.44, 33.67], [3.99, 2.24, 32.93], [0.02, 4.45, 31.34], [1.88, 2.23, 30.58], [5.88, 2.23, 30.51], [0.02, 4.45, 29.87]], "largest_force_eV_per_A": 0.043}, "run_times": ["structure search with the learned potential PET-MAD and D3 (108 atoms): 271 s on 16 vCPUs (AMD EPYC).", "r²SCAN+rVV10 potentials and edges of a bulk crystal in our DFT code, 2 runs (4 to 6 atoms): 8 to 12 s each on 16 vCPUs (AMD EPYC).", "HSE06 band edges of a bulk crystal in our DFT code, 2 runs (4 to 6 atoms): 8 s each on 16 vCPUs (AMD EPYC).", "r²SCAN+rVV10 relaxation of a slab in our DFT code, 3 runs (48 to 108 atoms): 39 to 161 s each on 16 vCPUs (AMD EPYC, Intel Xeon).", "r²SCAN+rVV10 single point of a slab in our DFT code, 3 runs (48 to 108 atoms): 33 to 306 s each on 16 vCPUs (AMD EPYC, Intel Xeon)."]}